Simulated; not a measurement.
{"series": "Adsorption of OHx on TiN(111), with a full layer of NH in the places of the next N, beyond DFT", "what_changes": "the number of H", "about": "These values are gathered from the members' own records, and the series may have further members that aren't given here. A pair of members is compared in the methods that have both. The methods disagree on it if two put it in opposite orders, each by more than any stated margin, and it's otherwise too close to tell if one is within that margin. Signs are counted likewise. A percentage is null where the mean size is within the margin. Agreement between methods doesn't show that they're right.", "quantities": [{"quantity": "adsorption energy, in eV", "methods_and_checks": ["Plane-wave PAW DFT, with one adsorbate in a periodic slab's cell. A learned potential proposed the poses, r²SCAN+rVV10 relaxed the best, and the other functionals took its lowest structure, which they relaxed again on metals and left as it was elsewhere, so another form may be lower in them. Each value is for the lowest structure found in which the adsorbate stays whole, counted from the clean slab and the free adsorbate, and is negative for binding. A member that reacted in every start, or in effect in its lowest structure, is missing. Reactions weren't searched for and no barrier was calculated, so a member with no remark on a lower product may be only metastable too. Members can also differ in their cell, as each one's coverage shows, and unlike surfaces in their slab's thickness and in how fully they're ended. The methods beyond DFT are single points on r²SCAN+rVV10's structures. The RPA takes the whole slab and PBEsol's orbitals, and rSE adds renormalised single excitations. A CCSD(T)-corrected value is RPA+rSE's on the slab, or failing that r²SCAN+rVV10's, plus CCSD(T)'s difference from it on a capped cluster."], "members": [{"member": "O", "note": "1.1 per nm²; O bonded to the surface's Ti at 1.64 Å, with 3 Ti–N bonds of the slab opened; in r²SCAN+rVV10 its class is unchecked against measurements; in RPA its class is unchecked against measurements", "RPA": -4.37, "r²SCAN+rVV10": -5.1, "rev-vdW-DF2": -5.11, "vdW-DF2": -5.72, "RPBE": -5.08}, {"member": "OH", "note": "1.1 per nm²; O bonded to the surface's Ti at 1.82 Å, with 3 Ti–N bonds of the slab opened; in r²SCAN+rVV10 its class is unchecked against measurements; in RPA its class is unchecked against measurements", "RPA": -2.44, "r²SCAN+rVV10": -2.94, "rev-vdW-DF2": -2.91, "vdW-DF2": -3.42, "RPBE": -2.85}, {"member": "H2O", "note": "1.1 per nm²; hydrogen-bonded; in r²SCAN+rVV10 its class is unchecked against measurements; in RPA its class is unchecked against measurements", "RPA": -0.22, "r²SCAN+rVV10": -0.33, "rev-vdW-DF2": -0.26, "vdW-DF2": -0.24}], "agreement": {"margin": 0.05, "all methods": {"on_each_member's_sign": {"agree": 3, "disagree": 0}, "on_each_pair's_order": {"agree": 3, "disagree": 0}}, "r²SCAN+rVV10 against RPA": {"on_each_member's_sign": {"agree": 3, "disagree": 0}, "on_each_pair's_order": {"agree": 3, "disagree": 0}, "mean_difference": -0.447, "mean_absolute_difference_as_percent_of_the_mean_size": 19.1, "mean_absolute_difference_in_changes_between_members_as_percent_of_their_mean_size": 14.9}, "rev-vdW-DF2 against RPA": {"on_each_member's_sign": {"agree": 3, "disagree": 0}, "on_each_pair's_order": {"agree": 3, "disagree": 0}, "mean_difference": -0.417, "mean_absolute_difference_as_percent_of_the_mean_size": 17.8, "mean_absolute_difference_in_changes_between_members_as_percent_of_their_mean_size": 16.9}, "vdW-DF2 against RPA": {"on_each_member's_sign": {"agree": 3, "disagree": 0}, "on_each_pair's_order": {"agree": 3, "disagree": 0}, "mean_difference": -0.783, "mean_absolute_difference_as_percent_of_the_mean_size": 33.4, "mean_absolute_difference_in_changes_between_members_as_percent_of_their_mean_size": 32.0}, "RPBE against RPA": {"on_each_member's_sign": {"agree": 2, "disagree": 0}, "on_each_pair's_order": {"agree": 1, "disagree": 0}, "mean_difference": -0.56, "mean_absolute_difference_as_percent_of_the_mean_size": 16.4, "mean_absolute_difference_in_changes_between_members_as_percent_of_their_mean_size": 15.5}}}]}